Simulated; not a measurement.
{"formula": "CaLaAu2", "space_group": "P2_1/m", "property": "plasma frequency and Fermi velocity", "method": {"name": "r²SCAN", "program": "The DFT code and BoltzTraP2 26.3.1", "known_error": "In our tests on 28 metals, its plasma frequencies missed the measured ones by 13% in the median and were mostly too high, most of all in the magnets Fe and FeSn, at 1.7 and 2.6 times the measured."}, "notes": ["BoltzTraP2 interpolated the bands from 1940 irreducible k-points. The sums over the Fermi surface are at 300 K, without spin–orbit coupling. The plasma frequency is Drude's, unscreened. All electrons are taken to have one mean free path λ, which isn't calculated. Correlations that make electrons heavier are left out."], "caution": "The crystal's structure or ground state is in some doubt; see the notes after the results.", "structure": {"cell": {"a": 5.847, "b": 4.781, "c": 7.568, "beta": 90.87}, "sites": [["Ca", "2e", 0.1432, 0.25, 0.184], ["La", "2e", 0.354, 0.25, 0.6882], ["Au", "2e", 0.6472, 0.25, 0.0389], ["Au", "2e", 0.8491, 0.25, 0.537]], "relaxed_in": "r²SCAN", "starting_structure": "a guess, made by putting other elements into another crystal's structure, and relaxing or resizing it with learned potentials"}, "values": {"plasma_frequency_eV": 3.28, "rms_fermi_velocity_1e5_m_per_s": 3.89, "resistivity_times_mean_free_path_1e-16_ohm_m2": 19.3, "lowest_plasma_frequency_eV": 3.0, "highest_plasma_frequency_eV": 3.46, "resistivity_times_mean_free_path_along_best_axis_1e-16_ohm_m2": 17.1, "resistivity_times_mean_free_path_along_worst_axis_1e-16_ohm_m2": 23.5}, "ground_state": {"method": "r²SCAN", "program": "dft", "energy_above_hull_meV_per_atom": 0, "magnetic_order": "none"}, "notes_on_the_results": {"notes": ["The plasma frequency is 3.46 eV along b, 3.37 at 14° from c and 3.00 at 14° from the normal to the bc plane, with a root mean square of 3.28. On their own k-mesh, these sums have 0.72 states per eV and atom at the Fermi level.", "The resistivity times λ is 17.1 × 10⁻¹⁶ Ω m² along b, 18.4 at 15° from c and 23.5 at 15° from the normal to the bc plane, with a harmonic mean of 19.3.", "The remaining notes are on the crystal's structure and ground state.", "Learned potentials relaxed some other structures of this formula and put them higher, and DFT didn't calculate them, so one may still be lower."]}, "run_times": {"this_property": ["r²SCAN single point with band energies, 8 runs (8 atoms, 224 k-points): from 7 s (bands at 104 k-points) to 24 s (bands at 276 k-points) on 16 vCPUs, summing to 2.0 min.", "BoltzTraP2, band interpolation and Boltzmann transport, 4 runs (8 atoms, 6 bands): from 3 s (104 irreducible k-points) to 17 s (1,940 irreducible k-points) on 4 vCPUs (AMD EPYC), summing to 28 s.", "Together these used 34 vCPU-minutes."]}}